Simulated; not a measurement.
{"series": "Adsorption of the hydrogen halides on amorphous Si₂N₂O with 1.7 NH₂, 3.4 OH and 3.4 NH per nm²", "what_changes": "the halogen", "about": "These values are gathered from the members' own records, and the series may have further members that aren't given here. A pair of members is compared in the methods that have both. The methods disagree on it if two put it in opposite orders, each by more than any stated margin, and it's otherwise too close to tell if one is within that margin. Signs are counted likewise. A percentage is null where the mean size is within the margin. Agreement between methods doesn't show that they're right.", "quantities": [{"quantity": "adsorption energy, in eV", "methods_and_checks": ["Plane-wave PAW DFT, with one adsorbate in a periodic slab's cell. A learned potential proposed the poses, r²SCAN+rVV10 relaxed the best, and the other functionals took its lowest structure, which they relaxed again on metals and left as it was elsewhere, so another form may be lower in them. Each value is for the lowest structure found in which the adsorbate stays whole, counted from the clean slab and the free adsorbate, and is negative for binding. A member that reacted in every start, or in effect in its lowest structure, is missing. Reactions weren't searched for and no barrier was calculated, so a member with no remark on a lower product may be only metastable too. Members can also differ in their cell, as each one's coverage shows, and unlike surfaces in their slab's thickness and in how fully they're ended."], "members": [{"member": "HF", "note": "0.8 per nm²; hydrogen-bonded; counted from a metastable form of the clean slab; its class is unchecked against measurements", "r²SCAN+rVV10": -0.91, "rev-vdW-DF2": -0.85, "RPBE-D3": -0.73, "HSE06-D3": -0.84, "ωB97M-V": -0.75}, {"member": "HCl", "note": "0.8 per nm²; hydrogen-bonded; counted from a metastable form of the clean slab; the search also met a lower product of a reaction, at -1.07 eV in r²SCAN+rVV10; its class is unchecked against measurements", "r²SCAN+rVV10": -0.59, "rev-vdW-DF2": -0.57, "RPBE-D3": -0.5, "HSE06-D3": -0.61, "ωB97M-V": -0.45}, {"member": "HBr", "note": "0.8 per nm²; hydrogen-bonded; counted from a metastable form of the clean slab; the search also met a lower product of a reaction, at -1.23 eV in r²SCAN+rVV10; its class is unchecked against measurements", "r²SCAN+rVV10": -0.51, "rev-vdW-DF2": -0.46, "RPBE-D3": -0.45, "HSE06-D3": -0.51, "ωB97M-V": -0.41}], "agreement": {"margin": 0.05, "all methods": {"on_each_member's_sign": {"agree": 3, "disagree": 0}, "on_each_pair's_order": {"agree": 2, "disagree": 0, "too_close_to_tell": 1}}, "rev-vdW-DF2 against r²SCAN+rVV10": {"on_each_member's_sign": {"agree": 3, "disagree": 0}, "on_each_pair's_order": {"agree": 3, "disagree": 0}, "mean_difference": 0.0433, "mean_absolute_difference_as_percent_of_the_mean_size": 6.5, "mean_absolute_difference_in_changes_between_members_as_percent_of_their_mean_size": 10.0}, "RPBE-D3 against r²SCAN+rVV10": {"on_each_member's_sign": {"agree": 3, "disagree": 0}, "on_each_pair's_order": {"agree": 2, "disagree": 0, "too_close_to_tell": 1}, "mean_difference": 0.11, "mean_absolute_difference_as_percent_of_the_mean_size": 16.4, "mean_absolute_difference_in_changes_between_members_as_percent_of_their_mean_size": 30.0}, "HSE06-D3 against r²SCAN+rVV10": {"on_each_member's_sign": {"agree": 3, "disagree": 0}, "on_each_pair's_order": {"agree": 3, "disagree": 0}, "mean_difference": 0.0167, "mean_absolute_difference_as_percent_of_the_mean_size": 4.5, "mean_absolute_difference_in_changes_between_members_as_percent_of_their_mean_size": 22.5}, "ωB97M-V against r²SCAN+rVV10": {"on_each_member's_sign": {"agree": 3, "disagree": 0}, "on_each_pair's_order": {"agree": 2, "disagree": 0, "too_close_to_tell": 1}, "mean_difference": 0.133, "mean_absolute_difference_as_percent_of_the_mean_size": 19.9, "mean_absolute_difference_in_changes_between_members_as_percent_of_their_mean_size": 15.0}}}]}